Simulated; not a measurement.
{"step": "SiCl3N(CH3)2* → SiCl2N(CH3)2* + Cl*", "face": "TiSi(210)", "method": "r²SCAN+rVV10 single points in two plane-wave PAW programs, our DFT code and VASP 6.6.1 (at 600 eV, mostly on its GW or hard potentials, with real-space projectors and from a rough start in RPBE), on a saddle and the minima on its two sides, as rev-vdW-DF2 made them from a learned potential's path. They share the slab of 64 atoms, the k-mesh and the smearing. Both values are without spin, so that they can be compared. rev-vdW-DF2 found no moment at the saddle, though r²SCAN may have a lower, magnetic state. The minima needn't be the lowest states of the reactants and products, and a star marks what is adsorbed. This tests the programs, and says nothing of the functional's own error.", "bonded": {"before": "N to 1 Ti", "top": "N to 1 Ti; Si to 1 Si; Cl to 1 Ti", "after": "N to 1 Ti; Si to 1 Si and 1 Ti; Cl to 1 Ti (×2)"}, "top_above_the_minimum_before_it_eV": {"our DFT code": 0.239}, "top_above_the_minimum_after_it_eV": {"our DFT code": 1.291, "VASP": 1.302, "difference": "0.011 eV, 0.8% of their mean size"}, "failures": ["VASP, before: Its self-consistent calculation didn't converge in its time."], "run_times": ["r²SCAN+rVV10 single point on a slab in our DFT code, with a search for lower electronic states, 3 runs (77 atoms): 257 to 363 s each on 16 vCPUs (Intel Xeon)."]}